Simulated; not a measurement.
{"material": "amorphous Si₇₀Ta₂₄Sc₆ oxide", "family": "silicate, aluminate and oxynitride glasses", "design": {"Al": 0, "Mg": 0, "Sr": 0, "La": 0, "Y": 0, "Sc": 6, "Ta": 24, "Ti": 0, "nitrogen": 0}, "nominal_atomic_percent": {"Si": 22.65, "Ta": 7.77, "Sc": 1.94, "O": 67.64}, "method": "One small cell of this glass, which a learned potential quenched from the melt. r²SCAN in the DFT code relaxed the atoms without spin, in a cell whose volume the potential had set, and HSE06 was run on the result. A gap lies between a cell's highest filled and lowest empty levels at Γ, so tail and defect states count. The formation energy is from the elements' crystals and O₂ and N₂ molecules, with no correction. The quench is many orders of magnitude faster than any real melt's, and the glass has no hydrogen or pores, so a deposited film may be denser or lighter. This composition may crystallise or unmix when it is really melted.", "check_against_measurements": "None of these values has been checked against measurements.", "atoms_in_the_cell": {"O": 54, "Sc": 2, "Si": 18, "Ta": 6}, "shows_crystalline_order": false, "formation_energy_ev_per_atom": -2.946, "r2scan_gap_ev": 3.948, "hse06_gap_ev": 5.085, "relaxation": {"converged": true, "steps": 19, "energy_change_ev": -0.391, "largest_force_left_ev_per_angstrom": 0.05}, "structure_from_the_learned_potential": {"cubic_cell_side_angstrom": 10.768, "positions_angstrom": {"O": [[10.347, 5.984, 2.298], [3.179, 8.134, 9.714], [9.952, 6.081, 10.333], [6.669, 3.489, 9.246], [3.095, 0.512, 5.31], [1.875, 3.004, 9.059], [1.336, 9.609, 0.052], [0.665, 5.232, 8.309], [6.169, 0.885, 8.969], [0.736, 1.669, 5.356], [3.038, 3.101, 1.896], [3.3, 6.757, 3.195], [5.109, 8.412, 7.547], [5.878, 7.599, 4.031], [9.755, 8.832, 5.705], [2.315, 1.244, 0.453], [5.676, 6.121, 9.309], [0.895, 4.392, 0.628], [7.14, 7.19, 6.391], [10.615, 2.885, 7.436], [3.601, 10.719, 2.809], [4.403, 2.83, 10.465], [5.368, 0.512, 0.71], [9.195, 10.767, 3.964], [7.907, 4.735, 6.861], [7.957, 0.217, 0.061], [5.258, 2.267, 2.963], [1.257, 7.064, 4.904], [0.66, 7.785, 8.958], [3.431, 8.688, 4.89], [8.63, 1.763, 8.886], [2.11, 4.01, 6.553], [6.135, 9.252, 9.995], [4.141, 3.823, 4.836], [9.364, 6.816, 7.75], [9.06, 2.843, 5.343], [5.45, 4.892, 2.718], [1.018, 10.132, 4.271], [0.307, 0.406, 2.021], [10.206, 8.732, 2.67], [7.426, 9.799, 5.97], [5.14, 7.386, 0.872], [3.366, 5.055, 10.204], [9.462, 0.552, 6.515], [9.184, 6.117, 5.1], [6.737, 3.72, 4.638], [3.577, 6.184, 5.798], [5.391, 10.144, 4.735], [10.578, 0.963, 10.351], [9.388, 9.893, 8.908], [4.477, 4.301, 7.48], [1.275, 10.298, 6.959], [1.394, 6.991, 0.574], [6.96, 2.338, 6.888]], "Sc": [[10.534, 9.192, 7.52], [10.324, 7.165, 3.906]], "Si": [[9.161, 0.475, 9.73], [1.137, 3.757, 7.829], [8.891, 10.186, 5.458], [10.482, 6.389, 8.849], [2.81, 7.175, 4.719], [0.949, 0.343, 0.538], [7.117, 2.12, 8.481], [10.158, 2.007, 6.166], [10.551, 10.187, 3.195], [1.516, 0.248, 5.55], [8.426, 6.23, 6.481], [1.652, 8.145, 10.271], [7.662, 3.437, 5.913], [0.213, 5.864, 0.862], [3.56, 4.579, 6.143], [6.416, 0.042, 10.346], [3.845, 10.219, 4.357], [5.378, 3.647, 3.796]], "Ta": [[5.061, 6.728, 2.577], [4.957, 4.332, 9.291], [5.019, 7.88, 9.428], [5.982, 8.588, 5.813], [2.466, 3.486, 0.081], [4.061, 1.458, 1.707]]}}, "structure_relaxed_by_dft": {"cubic_cell_side_angstrom": 10.768, "positions_angstrom": {"O": [[10.396, 5.624, 2.236], [3.151, 8.109, 9.744], [9.971, 5.955, 10.344], [6.753, 3.602, 9.235], [3.026, 0.608, 5.31], [1.713, 2.945, 8.932], [1.228, 9.548, 0.005], [0.63, 5.249, 8.229], [6.339, 0.948, 9.019], [0.625, 1.693, 5.181], [3.464, 3.083, 1.468], [3.304, 6.909, 3.159], [5.085, 8.527, 7.635], [5.861, 7.714, 3.995], [9.79, 8.898, 6.097], [2.376, 1.046, 0.671], [5.697, 6.265, 9.216], [1.114, 4.355, 0.483], [7.016, 7.159, 6.402], [10.515, 3.012, 7.212], [3.615, 10.572, 2.907], [4.27, 2.79, 9.617], [5.386, 0.608, 0.685], [9.193, 10.509, 4.06], [7.833, 4.739, 6.829], [8.005, 0.31, 0.183], [5.17, 2.18, 3.065], [1.26, 7.011, 4.866], [0.619, 7.721, 8.988], [3.446, 8.702, 5.035], [8.752, 1.928, 9.049], [2.104, 4.055, 6.515], [6.178, 9.314, 10.061], [3.926, 3.856, 4.652], [9.217, 6.726, 7.853], [8.946, 2.914, 5.168], [5.422, 4.908, 2.719], [1.008, 10.008, 4.455], [0.341, 0.135, 2.158], [10.291, 8.476, 2.828], [7.393, 9.742, 6.049], [5.155, 7.434, 0.893], [3.501, 5.083, 10.059], [9.349, 0.687, 6.485], [9.119, 6.204, 5.143], [6.538, 3.725, 4.725], [3.6, 6.22, 5.725], [5.35, 10.243, 4.92], [10.632, 1.048, 10.594], [9.449, 10.077, 9.015], [4.613, 4.364, 7.194], [1.256, 10.597, 7.073], [1.367, 6.942, 0.622], [7.066, 2.329, 6.942]], "Sc": [[10.694, 9.359, 7.743], [10.384, 6.794, 3.807]], "Si": [[9.24, 0.621, 9.889], [1.055, 3.775, 7.726], [8.901, 10.139, 5.617], [10.413, 6.336, 8.847], [2.792, 7.227, 4.712], [0.957, 0.235, 0.686], [7.251, 2.206, 8.541], [10.052, 2.074, 5.988], [10.57, 9.939, 3.345], [1.45, 0.339, 5.572], [8.356, 6.247, 6.515], [1.619, 8.074, 10.296], [7.596, 3.45, 5.89], [0.274, 5.706, 0.812], [3.515, 4.616, 6.009], [6.509, 0.098, 10.381], [3.82, 10.242, 4.499], [5.265, 3.641, 3.765]], "Ta": [[5.066, 6.767, 2.595], [5.047, 4.379, 9.002], [5.016, 7.955, 9.492], [5.93, 8.615, 5.868], [2.63, 3.48, 10.549], [4.061, 1.287, 1.782]]}}, "run_times": ["a learned potential's quench at 7 K/ps in LAMMPS, 4 melts to a run, 4 runs (399 to 402 atoms): 4,258 to 4,315 s each on 4 vCPUs (AMD EPYC).", "a learned potential's quench of 6 small cells in LAMMPS (80 atoms): 167 s on 4 vCPUs (AMD EPYC).", "r²SCAN relaxation, 6 runs (80 to 81 atoms): 61 to 147 s each on 16 vCPUs (AMD EPYC, Intel Xeon).", "r²SCAN single point, 6 runs (80 to 81 atoms): 7 to 14 s each on 16 vCPUs (AMD EPYC, Intel Xeon).", "HSE06 single point, 6 runs (80 to 81 atoms): 20 to 25 s each on 16 vCPUs (AMD EPYC, Intel Xeon)."]}